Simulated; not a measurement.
{"material": "P4₂/nmc HgI₂(001) on Cmcm InI(010)", "family": "junctions of semiconductors and insulators", "design": {"substrate": "InI", "film": "HgI2", "fit": 1}, "method": "One abrupt interface between two stoichiometric slabs in vacuum, at 0 K, with the film strained to the substrate. Indices are on the axes of each space group's standard setting. Each crystal was relaxed beforehand in r²SCAN+rVV10 in VASP. The learned potential PET-MAD ranked its faces and endings, and with D3 chose the arrangement, and but for magnetic metals and some other magnets set the film's thinning and inner displacements and each slab's far face, which DFT holds as they are. r²SCAN+rVV10 in our DFT code (PAW, 480 eV, dipole correction) relaxed up to 6 Å on each side of the interface, and the same atoms of each slab alone, for up to three pairs of endings. The values are those of the pair with the highest work of separation less the cost of its two cuts, which is the potential's less what the bare slabs gain in DFT. Band edges are those of the unstrained bulk crystals in HSE06, plus any spin–orbit shift from r²SCAN in VASP, lined up by the atoms' potentials in each slab's middle, and followed to the interface along any field there.", "check_against_measurements": {"summary": "The valence offsets were compared with published measurements on 103 pairs, whatever face was measured, and the conduction offsets on 40, many of them derived from measured gaps. They were 0.91 and 0.93 eV off (root mean square). Half of the valence offsets were within 0.38 eV, but 19 missed by over 1 eV, and the worst by 3.9 eV. Sorted afterwards, those with a face that is said to be made neutral by a partly filled plane, or with a warning of a field, did no better than predicting no change, and those with a gap of over 6 eV were about 1.2 eV off. The work and the dipole are unchecked. About a fifth of the library was added after this comparison: most of its magnets, ordered alloys and semimetals, every crystal of over 24 atoms, and those with Pr, Nd or a noble gas.", "properties": {"valence offset": {"bar": "missed, with a mean error in a change of 0.92 eV, against a bar of 0.35 and 1.76 for predicting no change", "least_change_taken_as_resolved": "0.95 eV"}, "conduction offset": {"bar": "missed, with a mean error in a change of 0.70 eV, against a bar of 0.35 and 1.42 for predicting no change", "least_change_taken_as_resolved": "0.95 eV"}}}, "known_limit": "Our DFT code often warns that a k-mesh, which is shifted off Γ, lacks the crystal's symmetry. For 107 bulk crystals with that warning, the HSE06 gaps were within 0.1 eV of VASP's. Its effect on the slabs is untested.", "warnings": ["Nothing tests how far the two crystals would react in time, or whether this interface could be grown. Other faces, endings or oxygen contents can give very different values."], "caution": "Some of these results are doubtful; see the notes after them.", "substrate": {"formula": "InI", "space_group": "Cmcm", "lattice_lengths_A": [4.852, 12.628, 4.711], "face": "(010)", "cells_in_the_ending": 1, "outer_planes_before_relaxing": "In, I at 0.6 Å", "on_the_relaxed_bare_face": "each element's outermost atom lies at a depth of 0.0 Å for In and 0.6 Å for I", "hse06_gap_eV": 1.42, "r2scan_rvv10_gap_without_spin_orbit_coupling_eV": 1.26, "spin_orbit_coupling_included": true, "bare_ionisation_energy_eV": 4.66, "bare_electron_affinity_eV": 3.25}, "film": {"formula": "HgI2", "space_group": "P4_2/nmc", "lattice_lengths_A": [4.403, 4.403, 12.571], "face": "(001)", "cells_in_the_ending": 1, "outer_planes_before_relaxing": "I, Hg at 1.8 Å", "on_the_relaxed_bare_face": "each element's outermost atom lies at a depth of 0.0 Å for I and 1.9 Å for Hg", "note": "The lattice lengths are the unstrained crystal's, and the bare levels the strained film's.", "hse06_gap_eV": 1.77, "r2scan_rvv10_gap_without_spin_orbit_coupling_eV": 1.47, "spin_orbit_coupling_included": true, "bare_ionisation_energy_eV": 6.25, "bare_electron_affinity_eV": 4.48}, "fit": "5 cells of HgI₂(001) on 4 of InI(010), with [2-10] along [001], in 91.4 Å² and 124 atoms; the film is strained by −1.4% and −4.3% in the plane and +3.7% along its normal", "values": {"valence_offset_eV": -1.54, "conduction_offset_eV": -1.18, "work_of_separation_J_per_m2": 0.21, "shortest_distance_across_A": 3.5, "interface_dipole_eV": 0.05, "alignment": "staggered (type II), with the lower conduction edge in HgI₂ and the higher valence edge in InI"}, "standard_errors": {"valence_offset_eV": 0.2, "conduction_offset_eV": 0.2, "interface_dipole_eV": 0.2}, "definitions": {"valence_offset_eV": "The film's valence edge less the substrate's.", "conduction_offset_eV": "The film's conduction edge less the substrate's.", "work_of_separation_J_per_m2": "The energy to part the interface into two relaxed slabs, with the film still strained.", "shortest_distance_across_A": "The shortest distance between an atom of the substrate and one of the film.", "interface_dipole_eV": "How far joining raises the film's levels against the substrate's, from where a common vacuum level puts them.", "standard_errors": "Rough allowances for tied endings, a field in a slab, charge in r²SCAN's bands or a semimetal's gap on the k-mesh. They aren't statistical, and leave out the method's own error."}, "search": ["the learned potential PET-MAD, with D3's dispersion, relaxed 32 placings, and has a work of separation of 0.23 J/m² for this one", "InI ends, before relaxing and in one cell of its face, in In, I at 0.6 Å", "HgI₂ ends, before relaxing and in one cell of its face, in I, Hg at 1.8 Å"], "other_endings": [], "bonding": "shortest distance across 3.50 Å (I–In, the film's atom first); contacts within 1.17 times their covalent radii and 0.7 Å of both atoms' shortest: none", "structure": {"cell_A": [[9.422, 0.0, 0.0], [0.0, 9.704, 0.0], [0.0, 0.0, 64.0]], "symbols": "In I I In In I I In In I I In In I I In In I I In In I I In In I I In In I I In In I I In In I I In In I I In In I I In In I I In In I I In In I I In In I I In I Hg I I Hg I I Hg I I Hg I I Hg I I Hg I I Hg I I Hg I I Hg I I Hg I I Hg I I Hg I I Hg I I Hg I I Hg I I Hg I I Hg I I Hg I I Hg I I Hg I", "substrate_atoms": 64, "positions_from_the_learned_potential_A": [[1.19, 4.85, 7.53], [3.54, 2.43, 8.1], [1.18, 0.0, 10.74], [3.53, 2.42, 11.32], [1.18, 2.43, 13.83], [3.53, 4.85, 14.42], [1.18, 2.43, 17.04], [3.53, 0.0, 17.63], [1.18, 4.85, 20.15], [3.53, 2.43, 20.73], [1.18, 0.0, 23.35], [3.53, 2.43, 23.94], [1.15, 2.43, 26.48], [3.5, 4.85, 26.99], [1.14, 2.37, 29.62], [3.56, 0.0, 30.06], [1.19, 9.7, 7.53], [3.54, 7.28, 8.1], [1.18, 4.85, 10.74], [3.53, 7.27, 11.32], [1.18, 7.28, 13.83], [3.53, 9.7, 14.42], [1.18, 7.28, 17.04], [3.53, 4.85, 17.63], [1.18, 9.7, 20.15], [3.53, 7.28, 20.73], [1.18, 4.85, 23.35], [3.53, 7.28, 23.94], [1.16, 7.26, 26.52], [3.54, 0.0, 26.86], [1.17, 7.32, 29.69], [3.46, 4.81, 30.25], [5.9, 4.85, 7.53], [8.25, 2.43, 8.1], [5.89, 0.0, 10.74], [8.24, 2.42, 11.32], [5.89, 2.43, 13.83], [8.24, 4.85, 14.42], [5.89, 2.43, 17.04], [8.24, 0.0, 17.63], [5.89, 4.85, 20.15], [8.24, 2.43, 20.73], [5.89, 0.0, 23.35], [8.24, 2.43, 23.94], [5.91, 2.44, 26.49], [8.26, 4.86, 27.09], [5.88, 2.48, 29.62], [8.19, 9.68, 30.29], [5.9, 9.7, 7.53], [8.25, 7.28, 8.1], [5.89, 4.85, 10.74], [8.24, 7.27, 11.32], [5.89, 7.28, 13.83], [8.24, 9.7, 14.42], [5.89, 7.28, 17.04], [8.24, 4.85, 17.63], [5.89, 9.7, 20.15], [8.24, 7.28, 20.73], [5.89, 4.85, 23.35], [8.24, 7.28, 23.94], [5.91, 7.25, 26.52], [8.21, 9.7, 26.99], [5.88, 7.22, 29.68], [8.26, 4.84, 30.41], [0.2, 0.78, 56.47], [2.08, 1.76, 54.62], [3.02, 9.51, 52.81], [0.19, 0.78, 50.07], [1.13, 8.55, 48.26], [3.02, 9.51, 46.4], [0.19, 0.78, 43.56], [2.07, 1.76, 41.71], [3.01, 9.52, 39.89], [0.09, 0.77, 37.15], [1.31, 8.66, 35.44], [3.18, 9.53, 33.57], [2.08, 6.6, 56.47], [3.96, 7.58, 54.62], [4.9, 5.63, 52.81], [2.07, 6.6, 50.07], [3.01, 4.67, 48.26], [4.9, 5.63, 46.4], [2.07, 6.6, 43.56], [3.96, 7.58, 41.71], [4.9, 5.63, 39.89], [2.0, 6.54, 37.16], [3.27, 4.81, 35.36], [5.12, 5.66, 33.48], [5.85, 8.54, 56.47], [7.73, 9.52, 54.62], [8.67, 7.57, 52.81], [5.84, 8.54, 50.07], [6.78, 6.61, 48.26], [8.67, 7.57, 46.4], [5.84, 8.54, 43.56], [7.72, 9.52, 41.71], [8.66, 7.57, 39.89], [5.76, 8.52, 37.16], [7.03, 6.77, 35.39], [8.86, 7.57, 33.47], [7.73, 4.66, 56.47], [0.19, 5.64, 54.62], [1.13, 3.69, 52.81], [7.72, 4.66, 50.07], [8.67, 2.73, 48.26], [1.13, 3.69, 46.4], [7.73, 4.66, 43.56], [0.19, 5.64, 41.71], [1.13, 3.69, 39.89], [7.66, 4.65, 37.14], [8.92, 2.89, 35.37], [1.34, 3.74, 33.47], [3.96, 2.72, 56.47], [5.84, 3.7, 54.62], [6.79, 1.75, 52.81], [3.95, 2.72, 50.07], [4.9, 0.79, 48.26], [6.79, 1.75, 46.4], [3.96, 2.72, 43.56], [5.84, 3.7, 41.71], [6.78, 1.75, 39.89], [3.89, 2.71, 37.15], [5.14, 0.94, 35.4], [6.98, 1.78, 33.5]], "relaxed_positions_A": [[1.19, 4.85, 7.53], [3.54, 2.43, 8.1], [1.18, 0.0, 10.74], [3.53, 2.42, 11.32], [1.18, 2.43, 13.83], [3.53, 4.85, 14.42], [1.18, 2.43, 17.04], [3.53, 0.0, 17.63], [1.18, 4.85, 20.15], [3.53, 2.43, 20.73], [1.18, 0.0, 23.35], [3.53, 2.43, 23.94], [1.15, 2.43, 26.45], [3.5, 4.85, 27.05], [1.16, 2.36, 29.64], [3.59, 0.01, 30.06], [1.19, 9.7, 7.53], [3.54, 7.28, 8.1], [1.18, 4.85, 10.74], [3.53, 7.27, 11.32], [1.18, 7.28, 13.83], [3.53, 9.7, 14.42], [1.18, 7.28, 17.04], [3.53, 4.85, 17.63], [1.18, 9.7, 20.15], [3.53, 7.28, 20.73], [1.18, 4.85, 23.35], [3.53, 7.28, 23.94], [1.15, 7.27, 26.49], [3.55, -0.01, 26.92], [1.18, 7.32, 29.73], [3.46, 4.82, 30.24], [5.9, 4.85, 7.53], [8.25, 2.43, 8.1], [5.89, 0.0, 10.74], [8.24, 2.42, 11.32], [5.89, 2.43, 13.83], [8.24, 4.85, 14.42], [5.89, 2.43, 17.04], [8.24, 0.0, 17.63], [5.89, 4.85, 20.15], [8.24, 2.43, 20.73], [5.89, 0.0, 23.35], [8.24, 2.43, 23.94], [5.9, 2.45, 26.45], [8.27, 4.85, 27.11], [5.87, 2.49, 29.64], [8.22, 9.7, 30.24], [5.9, 9.7, 7.53], [8.25, 7.28, 8.1], [5.89, 4.85, 10.74], [8.24, 7.27, 11.32], [5.89, 7.28, 13.83], [8.24, 9.7, 14.42], [5.89, 7.28, 17.04], [8.24, 4.85, 17.63], [5.89, 9.7, 20.15], [8.24, 7.28, 20.73], [5.89, 4.85, 23.35], [8.24, 7.28, 23.94], [5.91, 7.24, 26.48], [8.21, 9.7, 27.03], [5.89, 7.21, 29.72], [8.24, 4.84, 30.35], [0.2, 0.77, 56.54], [2.08, 1.75, 54.68], [3.02, 9.51, 52.87], [0.19, 0.78, 50.14], [1.13, 8.55, 48.32], [3.02, 9.51, 46.47], [0.19, 0.77, 43.63], [2.07, 1.76, 41.77], [3.01, 9.51, 39.96], [0.14, 0.79, 37.15], [1.31, 8.63, 35.42], [3.14, 9.56, 33.53], [2.08, 6.59, 56.54], [3.96, 7.58, 54.68], [4.9, 5.63, 52.87], [2.07, 6.6, 50.14], [3.02, 4.67, 48.32], [4.9, 5.62, 46.47], [2.07, 6.6, 43.63], [3.96, 7.58, 41.77], [4.9, 5.63, 39.96], [2.06, 6.55, 37.15], [3.24, 4.78, 35.31], [5.08, 5.72, 33.46], [5.85, 8.54, 56.54], [7.73, 9.52, 54.68], [8.67, 7.57, 52.87], [5.84, 8.54, 50.14], [6.78, 6.61, 48.32], [8.67, 7.57, 46.47], [5.84, 8.54, 43.63], [7.72, 9.52, 41.77], [8.66, 7.57, 39.96], [5.82, 8.54, 37.14], [6.99, 6.72, 35.35], [8.85, 7.59, 33.48], [7.73, 4.65, 56.54], [0.19, 5.63, 54.68], [1.13, 3.69, 52.87], [7.72, 4.66, 50.14], [8.67, 2.72, 48.32], [1.13, 3.68, 46.47], [7.73, 4.66, 43.63], [0.19, 5.64, 41.77], [1.13, 3.69, 39.96], [7.71, 4.65, 37.13], [8.9, 2.85, 35.33], [1.32, 3.74, 33.45], [3.97, 2.71, 56.54], [5.84, 3.69, 54.68], [6.79, 1.75, 52.87], [3.95, 2.72, 50.14], [4.9, 0.78, 48.32], [6.79, 1.74, 46.47], [3.96, 2.72, 43.63], [5.84, 3.7, 41.77], [6.78, 1.75, 39.96], [3.93, 2.73, 37.13], [5.1, 0.89, 35.36], [6.94, 1.82, 33.49]], "largest_force_eV_per_A": 0.015}, "notes_on_the_results": {"warnings": ["In r²SCAN's narrower gaps the two crystals' bands overlap, so charge that passes between them may make the offsets too small."]}, "run_times": ["structure search with the learned potential PET-MAD and D3 (124 atoms): 177 s on 16 vCPUs (AMD EPYC).", "r²SCAN+rVV10 potentials and edges of a bulk crystal in our DFT code, 2 runs (4 to 6 atoms): 4 to 5 s each on 16 vCPUs (AMD EPYC).", "HSE06 band edges of a bulk crystal in our DFT code, 2 runs (4 to 6 atoms): 8 to 13 s each on 16 vCPUs (AMD EPYC).", "r²SCAN+rVV10 relaxation of a slab in our DFT code, 3 runs (60 to 124 atoms): 28 to 426 s each on 16 vCPUs (AMD EPYC, Intel Xeon).", "r²SCAN+rVV10 single point of a slab in our DFT code, 3 runs (60 to 124 atoms): 33 to 164 s each on 16 vCPUs (AMD EPYC, Intel Xeon)."]}